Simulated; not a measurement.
{"formula": "AgAu2F12", "space_group": "P-1", "property": "altermagnetism and spin splitting", "method": {"name": "r²SCAN+rVV10", "program": "dft", "known_error": "Its classing of a given order agreed with a second analysis for all 137 antiferromagnets in our tests, so it is as sure as the calculated order and structure."}, "notes": ["These values belong to the calculated collinear order, which may well not be the real one, and another order would have others.", "In the calculated order, spins are opposed in all of the Ag–Ag pairs at 5.03 Å and in none at 5.38 Å. The real crystal's pattern can be another.", "The values leave out spin–orbit coupling.", "The remaining notes are on the crystal's structure and ground state.", "Without a U, the gap in r²SCAN+rVV10 of a compound with moments on an open d shell can be several times too narrow.", "r²SCAN+rVV10 can choose the wrong magnetic order, or give one to a crystal that really has none."], "caution": "The crystal's structure or ground state is in some doubt; see the notes after the results.", "values": {"is_altermagnet": false, "largest_spin_moment_within_a_sphere_μB": 0.56}, "structure": {"cell": {"a": 5.028, "b": 5.385, "c": 8.363, "alpha": 75.94, "beta": 90.12, "gamma": 68.28}, "sites": [["Ag", "1a", 0, 0, 0], ["Au", "2i", 0.2489, 0.5201, 0.742], ["F", "2i", 0.1484, 0.2532, 0.2817], ["F", "2i", 0.1872, 0.2826, 0.6279], ["F", "2i", 0.2078, 0.2806, 0.9515], ["F", "2i", 0.2981, 0.7523, 0.5477], ["F", "2i", 0.317, 0.755, 0.8698], ["F", "2i", 0.3465, 0.7084, 0.2247]], "relaxed_in": "r²SCAN+rVV10", "starting_structure": "a guess, made by putting other elements into another crystal's structure, and relaxing or resizing it with learned potentials"}, "ground_state": {"method": "r²SCAN+rVV10", "program": "dft", "energy_above_hull_meV_per_atom": 0, "magnetic_order": "antiferromagnetic", "kind_of_order_is_decided_in_this_method": false}, "notes_on_the_results": {"notes": ["It isn't an altermagnet, since a translation takes one spin's atoms to the other's, which makes the two spins' bands the same at every k-point. None of the orders that were searched is one.", "The remaining notes are on the crystal's structure and ground state.", "The magnetic order is undecided, since the lowest states are too close to rank with confidence.", "The gap depends on the order: in r²SCAN+rVV10 and on the same k-points, another state, with a net moment of 1.0 μB per formula unit, has a gap that is 0.06 eV narrower."]}}